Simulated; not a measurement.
{"property": "how strain changes a point defect's energies", "host": "zinc-blende GaP", "formula": "GaP", "defect": "Cd on a site of Ga paired with an interstitial H", "symbol": "Cd_Ga–H_i", "method": "Plane-wave PAW DFT, in a supercell of 256 sites with one k-point away from Γ, Gaussian smearing of 0.01 eV and no symmetry, at 0 K and without vibrations, dispersion or spin–orbit coupling. Each charge starts from its own lowest site, structure and spin, which a search of many sites, rebonded shapes and random moves had found in r²SCAN and HSE06, without strain and with an older build. HSE06 relaxed the atoms to 0.005 eV/Å without strain, and to 0.01 at each strain of the series. DD-r²SCAN and r²SCAN each moved the atoms again, without strain. Each method has its own lattice and elastic constants, and its cutoff's middle is 510 eV in HSE06, 570 eV in DD-r²SCAN and 570 eV in r²SCAN. DD-r²SCAN is a dielectric-dependent global hybrid on r²SCAN, whose 10.7% of exact exchange is the inverse of r²SCAN's optical permittivity. G₀W₀ gives only the slope of the host's gap, on r²SCAN's orbitals and lattice and among 6×6×6 k-points. Each relaxed cell was searched for lower electronic states. A strained one starts from the unstrained structure and magnetic order, so another form may come lower under strain. Dipoles come from the stress less the perfect supercell's, averaged over the defect's own symmetry. Charged formation energies have Kumagai and Oba's correction, with r²SCAN's static permittivity and its slope in the strain. Their dipoles take the band edge's own slope, in place of the program's estimated offset.", "known_error": "Against measurements, and as a share of their mean size, HSE06 missed the volumes of 12 dopants in Si, Ge, GaAs and diamond by 20% on average, the pressure shifts of 16 levels in Si, Ge, GaAs and InP by 19%, and the traceless dipoles of 6 defects in Si and diamond by 26%, with every clear sign right. Most of those levels' shifts are largely the band's own. No other host was checked, and so no oxide or nitride.", "definitions": "Strain and stress are positive in tension. The conventional cell's a lies along x and its b in the plane of x and y, and tensors are listed as xx, yy, zz, yz, xz and xy. The elastic dipole is minus the formation energy's slope in the strain, with the atoms' chemical potentials fixed. The relaxation volume is that energy's slope in the pressure, where 1 Å³ is 6.24 meV/GPa. It's the crystal's change of volume at a fixed number of sites. An atom's listed neighbours are only its nearest, and may leave out bonds that are over about a tenth longer. A charged defect's values depend on where its electrons go, and have the Fermi level tied to the valence band's top unless they name the conduction band. Where a strain splits either edge, dipoles and slopes take its mean, while the series takes the highest valence state and the lowest conduction one. Under biaxial strain the crystal is a film on the named plane with a free face, and under uniaxial stress a bar along the named direction with free sides, both by linear elasticity. Slopes are for the printed orientation under each equivalent plane or direction. The series takes at each sign the one that lowers the energy most, as if the defect could turn. Each charge is oriented and turned by itself, so the difference of two charges' printed slopes needn't be a level's.", "notes": ["At the charge -2: In the search this pair lay above its separated parts at every Fermi level, so it isn't bound, and would last only while they can't move.", "At a biaxial strain of -2% in HSE06, the charge 0 may have changed its form, as an atom moved 0.44 Å."], "host_crystal": {"space_group": "F-43m", "a_b_c_Å": {"HSE06": [5.465, 5.465, 5.465], "DD-r²SCAN": [5.444, 5.444, 5.444], "r²SCAN": [5.452, 5.452, 5.452]}, "volume_per_atom_Å3": {"HSE06": 20.4, "DD-r²SCAN": 20.17, "r²SCAN": 20.26}, "bulk_modulus_GPa": {"HSE06": 88, "DD-r²SCAN": 91, "r²SCAN": 88}, "elastic_constants_in_HSE06_GPa": {"C11": 142, "C12": 61, "C44": 72}, "band_gap_eV": {"HSE06": 2.27, "DD-r²SCAN": 2.35, "r²SCAN": 1.85}, "gap_under_pressure_meV_per_GPa": {"HSE06": -19.7, "DD-r²SCAN": -18.0, "r²SCAN": -19.1, "G₀W₀": -13.3}, "dipole_to_add_per_unit_charge_for_the_conduction_band_in_HSE06_eV": [-1.7, -1.7, -1.7, 0.0, 0.0, 0.0]}, "states": [{"charge": 0, "net_spin_μB": 0, "structure_in_HSE06": {"point_group_within_0.04_Å": "3m", "in_words": "One Cd has 1 H at 2.01 Å and 3 P at 2.44 Å, and lies 0.65 Å from a site of Ga, which in the perfect crystal has 4 neighbours at a mean 2.37 Å. One H lies between the sites, with 1 P at 1.40 Å and 1 Cd at 2.01 Å. The host's other largest moves are P by 0.40 Å.", "nearest_atoms_Å": ["Cd -0.58 0.58 -0.58", "H 0.58 -0.58 0.58", "P 1.39 -1.39 1.39", "P -1.70 -1.29 -1.69", "P 1.29 1.69 -1.69", "P -1.70 1.69 1.29"]}, "Bader_charges_and_volumes_in_HSE06": "Cd +0.59 e and 20.4 Å³; H -0.53 e and 7.7 Å³; the perfect host's Ga +0.97 e and 14.6 Å³; the perfect host's P -0.97 e and 26.2 Å³", "elastic_dipole_eV": {"HSE06": [9.8, 9.8, 9.8, -0.3, 0.3, -0.3], "DD-r²SCAN": [10.0, 10.0, 10.0, -0.2, 0.2, -0.2], "r²SCAN": [9.7, 9.7, 9.7, -0.2, 0.2, -0.2]}, "relaxation_volume_Å3": {"HSE06": 17.8, "DD-r²SCAN": 17.6, "r²SCAN": 17.7}, "slopes_of_the_formation_energy": {"meV_per_%_of_biaxial_strain": {"(0 0 1), (0 1 0), (1 0 0)": {"HSE06": -112, "DD-r²SCAN": -114, "r²SCAN": -111}}, "meV_per_%_of_strain_under_uniaxial_stress": {"[1 1 0], [1 0 -1], [0 1 1]": {"HSE06": -52, "DD-r²SCAN": -54, "r²SCAN": -53}, "[1 -1 0], [0 1 -1], [1 0 1]": {"HSE06": -57, "DD-r²SCAN": -58, "r²SCAN": -56}}}}, {"charge": -2, "net_spin_μB": 0, "structure_in_HSE06": {"point_group_within_0.04_Å": "m", "in_words": "One H lies between the sites, with 1 Ga at 1.69 Å. One Cd has 1 H at 2.50 Å and 4 P at 2.50 to 2.51 Å, and lies on a site of Ga, which in the perfect crystal has 4 neighbours at a mean 2.37 Å. The host's other largest moves are Ga by 0.56 Å.", "nearest_atoms_Å": ["H -0.69 0.74 -0.74", "Cd 0.69 -0.74 0.74", "Ga 0.34 1.68 -1.68", "P 2.19 0.68 -0.68", "P 2.12 -2.19 2.19", "P -0.77 -2.17 -0.72", "P -0.77 0.72 2.17"]}, "Bader_charges_and_volumes_in_HSE06": "H -0.49 e and 6.6 Å³; Cd +0.62 e and 19.3 Å³", "elastic_dipole_eV": {"HSE06": [6.7, 6.9, 6.9, 0.7, 0.7, -0.7], "DD-r²SCAN": [7.0, 7.2, 7.2, 0.8, 0.7, -0.7], "r²SCAN": [6.7, 6.8, 6.8, 0.8, 0.7, -0.7]}, "relaxation_volume_Å3": {"HSE06": 12.5, "DD-r²SCAN": 12.6, "r²SCAN": 12.3}, "relaxation_volume_with_the_Fermi_level_at_the_conduction_band_Å3": {"HSE06": 18.8, "DD-r²SCAN": 18.3, "r²SCAN": 18.4}, "slopes_of_the_formation_energy": {"meV_per_%_of_biaxial_strain": {"(0 0 1), (0 1 0)": {"HSE06": -77, "DD-r²SCAN": -81, "r²SCAN": -77}, "(1 0 0)": {"HSE06": -80, "DD-r²SCAN": -83, "r²SCAN": -79}}, "meV_per_%_of_strain_under_uniaxial_stress": {"[1 1 0], [1 0 -1], [0 1 -1]": {"HSE06": -31, "DD-r²SCAN": -33, "r²SCAN": -30}, "[1 -1 0], [1 0 1]": {"HSE06": -44, "DD-r²SCAN": -47, "r²SCAN": -45}, "[0 1 1]": {"HSE06": -46, "DD-r²SCAN": -49, "r²SCAN": -47}}}}], "levels": [{"transition": "(0/-2)", "above_the_valence_band_eV": {"HSE06": 1.97, "DD-r²SCAN": 1.96, "r²SCAN": 1.66}, "growth_of_its_distance_from_the_valence_band_meV_per_GPa": {"HSE06": -17, "DD-r²SCAN": -16, "r²SCAN": -17}, "growth_of_its_distance_from_the_conduction_band_meV_per_GPa": {"HSE06": -3, "DD-r²SCAN": -2, "r²SCAN": -2}}], "agreement_of_the_methods": "Each of the defect's volumes and slopes has 3 methods. Of the 12 that aren't close to zero, they agree on every sign, and their range is a median 4% of the largest size. They agree on the order of the charges' volumes.", "series_in_HSE06": {"hydrostatic_pressure": {"volume_change_%": [-1.5, 0.0, 1.5], "pressure_GPa": [1.36, 0.0, -1.27], "band_gap_eV": [2.246, 2.271, 2.295], "charge_0": {"change_in_formation_energy_meV": [148, 0, -145], "mean_distance_from_Cd_to_its_1_nearest_H_Å": [1.999, 2.014, 2.029], "mean_distance_from_H_to_its_1_nearest_P_Å": [1.397, 1.4, 1.402]}, "charge_-2": {"change_in_formation_energy_meV": [102, 0, -105], "mean_distance_from_H_to_its_1_nearest_Ga_Å": [1.695, 1.687, 1.679], "mean_distance_from_Cd_to_its_1_nearest_H_Å": [2.497, 2.502, 2.508]}, "(0/-2)_above_the_valence_band_eV": [1.943, 1.966, 1.986]}, "biaxial_strain_on_(0 0 1)_unless_another_is_named": {"strain_%": [-2.0, -1.0, 0.0, 1.0, 2.0], "stress_GPa": [-3.21, -1.55, 0.0, 1.46, 2.82], "volume_change_per_unit_strain": 1.14, "band_gap_eV": [2.047, 2.16, 2.271, 2.114, 1.96], "rise_of_the_valence_top_beyond_its_mean_slope_meV": [82, 39, 0, 71, 138], "what_spin–orbit_coupling_would_add_to_that_rise_meV": [-1, -1, 0, -19, -24], "charge_0": {"change_in_formation_energy_meV": [190, 103, 0, -117, -242], "mean_distance_from_Cd_to_its_1_nearest_H_Å": [2.016, 2.009, 2.014, 2.031, 2.049], "mean_distance_from_H_to_its_1_nearest_P_Å": [1.406, 1.402, 1.4, 1.403, 1.406]}, "charge_-2": {"plane": ["(0 0 1)", "(0 0 1)", null, "(1 0 0)", "(1 0 0)"], "change_in_formation_energy_meV": [-17, -3, 0, -223, -440], "mean_distance_from_H_to_its_1_nearest_Ga_Å": [1.701, 1.694, 1.687, 1.683, 1.679], "mean_distance_from_Cd_to_its_1_nearest_H_Å": [2.515, 2.507, 2.502, 2.525, 2.545]}, "(0/-2)_above_the_valence_band_eV": [1.862, 1.913, 1.966, 1.914, 1.867]}, "uniaxial_stress_along_[1 1 0]_unless_another_is_named": {"strain_%": [-1.0, 0.0, 1.0], "stress_GPa": [-1.5, 0.0, 1.44], "volume_change_per_unit_strain": 0.56, "band_gap_eV": [2.176, 2.271, 2.184], "rise_of_the_valence_top_beyond_its_mean_slope_meV": [60, 0, 34], "what_spin–orbit_coupling_would_add_to_that_rise_meV": [-17, 0, -6], "charge_0": {"direction": ["[1 1 0]", null, "[1 -1 0]"], "change_in_formation_energy_meV": [51, 0, -64], "mean_distance_from_Cd_to_its_1_nearest_H_Å": [2.014, 2.014, 2.033], "mean_distance_from_H_to_its_1_nearest_P_Å": [1.4, 1.4, 1.402]}, "charge_-2": {"direction": ["[1 1 0]", null, "[0 1 1]"], "change_in_formation_energy_meV": [-93, 0, -116], "mean_distance_from_H_to_its_1_nearest_Ga_Å": [1.692, 1.687, 1.685], "mean_distance_from_Cd_to_its_1_nearest_H_Å": [2.521, 2.502, 2.497]}, "(0/-2)_above_the_valence_band_eV": [1.894, 1.966, 1.94]}}, "run_times": ["HSE06 relaxation and search for lower states of the perfect supercell, in the DFT code (256 atoms): 81 s on one H100.", "HSE06 relaxation and search for lower states, in the DFT code, 2 runs (257 atoms): 86 to 87 s each on one H100.", "HSE06 relaxations and searches for lower states under strain of the perfect supercell, in the DFT code, 5 runs (256 atoms): 134 to 256 s each on one H200.", "HSE06 relaxations and searches for lower states under strain of the perfect supercell, in the DFT code (256 atoms): 145 s on one H100.", "HSE06 relaxations and searches for lower states under strain, in the DFT code, 2 runs (257 atoms): 641 to 650 s each on one H100.", "DD-r²SCAN relaxation and search for lower states of the perfect supercell, in the DFT code (256 atoms): 99 s on one H200.", "DD-r²SCAN relaxation and search for lower states, in the DFT code, 2 runs (257 atoms): 111 to 112 s each on one H100.", "r²SCAN relaxation and search for lower states of the perfect supercell, in the DFT code (256 atoms): 223 s on 32 vCPUs (AMD EPYC).", "r²SCAN relaxation and search for lower states, in the DFT code, 2 runs (257 atoms): 355 to 372 s each on 32 vCPUs (AMD EPYC 9755)."]}